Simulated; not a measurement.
{"formula": "Ac2O2(SO4)", "space_group": "C2/c", "property": "effective masses", "method": {"name": "r²SCAN without spin–orbit coupling or phonons, as the bare bands' conductivity masses, averaged over each edge's carriers at 300 K", "program": "The DFT code and BoltzTraP2 26.3.1", "known_error": "In our tests against HSE06 with spin–orbit coupling, r²SCAN's mean masses were 8% off for the electrons of 12 semiconductors and 13% off for the holes of nine, which were mostly too light."}, "notes": ["A carrier's mass is the harmonic mean over directions.", "The distance to the next band is the least at one k-point, among the states within 0.1 eV of the edge.", "Spin–orbit coupling on its heavy atoms can change the masses markedly.", "Values are capped at 50 mₑ. A heavier mass is only rough, and the interpolation's noise can make it far too light.", "Coordinates of k are in the reciprocal axes of the conventional cell.", "The remaining notes are on the crystal's structure and ground state.", "The gap in r²SCAN is typically 20 to 30% too narrow, by our tests."], "structure": {"cell": {"a": 14.993, "b": 4.381, "c": 8.618, "beta": 106.73}, "sites": [["Ac", "8f", 0.1651, 0.0054, 0.0827], ["S", "4e", 0, 0.4416, 0.25], ["O", "8f", 0.0011, 0.243, 0.3906], ["O", "8f", 0.0853, 0.3699, 0.7908], ["O", "8f", 0.248, 0.4899, 0.6239]], "relaxed_in": "r²SCAN", "starting_structure": "a guess, made by putting other elements into another crystal's structure, and relaxing or resizing it with learned potentials"}, "values": {"electron_mass_mₑ": 0.47, "electron_masses_by_direction_mₑ": {"at 6° from the normal to the bc plane": 0.44, "at 6° from c": 0.47, "along b": 0.51}, "electron_density_of_states_mass_mₑ": 0.46, "effective_density_of_conduction_states_at_300_K_per_cm3": 7.8e+18, "conduction_bottom_at": "Γ", "distance_to_the_next_conduction_band_eV": 0.45, "hole_mass_mₑ": 2.8, "hole_masses_by_direction_mₑ": {"along b": 1.6, "along c": 2.3, "normal to the bc plane": "over 50"}, "hole_density_of_states_mass_mₑ": 11, "effective_density_of_valence_states_at_300_K_per_cm3": 9.1e+20, "valence_top_at": "near k = (0.5, 0.33, −0.33)", "distance_to_the_next_valence_band_eV": 0.0}, "ground_state": {"method": "r²SCAN", "program": "dft", "energy_above_hull_meV_per_atom": 0, "magnetic_order": "none"}, "notes_on_the_results": {"notes": ["Holes, whose edge lies at a point near k = (0.5, 0.33, −0.33): 1.64 mₑ along b, 2.26 along c and 52 normal to the bc plane, with a harmonic mean of 2.81. Their density-of-states mass, with all bands and valleys, is 10.9 mₑ. At the edge's own wavevector, the next band lies 0.11 eV lower. Among the states within 0.1 eV of the edge, that vertical distance falls to zero."]}, "run_times": {"this_property": ["r²SCAN single point with band energies, 5 runs (18 atoms, 36 k-points): from 17 s (bands at 58 k-points) to 87 s (bands at 298 k-points) on 16 vCPUs (Intel Xeon), summing to 4.8 min.", "r²SCAN single point with band energies, 2 runs (18 atoms, 36 k-points): 38 s (bands at 1 k-point) and 63 s (bands at 33 k-points) on 4 vCPUs (Intel Xeon).", "BoltzTraP2, band interpolation and Boltzmann transport (18 atoms, 6 bands, 610 irreducible k-points): 35 s on 4 vCPUs (AMD EPYC).", "Together these used 86 vCPU-minutes."]}}